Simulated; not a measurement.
{"formula": "Sc4Ag3Al", "space_group": "R-3m", "property": "orbital make-up of the electronic states", "method": {"name": "r²SCAN, with Löwdin's projections of the states", "program": "our DFT code", "known_error": "In our tests on 61 crystals, our DFT code and VASP agreed within 0.05 eV on a centre and 1 point on a share nine times in ten, but another choice of orbitals often changes a share by 10 to 60% of itself, and typically moves a centre by 0.1 eV, or by 0.3 for an early metal's d and 0.7 for a metal's p."}, "notes": ["Our DFT code projects the states on free atoms' orbitals, made orthogonal by Löwdin's method, and our own script averages over energy, so counts and shares are approximate.", "A shell's centre is the mean energy of the middle 80% of its filled states, over all its element's atoms, and its marks are the means around their 10% and 90% points. Its count includes its share of the bonds, so a formally empty shell has one too.", "Energies are from the Fermi level, and states are counted down to −12 eV, or −17 for Sc 3d and Al 3p. A shell may have gaps between its marks, so its centre is a mean and needn't be a level. Weight in a distant band can pull a mark far out, and the centre too.", "Densities of states are of both spins, and are converged to about 5%, except beside narrow peaks and in dips. Those at the Fermi level are averaged over about 0.1 eV, so beside a steep edge they take in its tail.", "The rest of the states lies in shells that aren't named, such as most elements' outer s, or in no orbital, as between the atoms. Most metals' empty p shells aren't projected on, so their neighbours' counts and shares take in part of that weight.", "The d shell of Sc is wide enough to take in part of the neighbours' states, so its weight in the filled states and at the Fermi level can be too high."], "values": {"filled_shells": {"Sc 3d": {"electrons_per_atom": 1.8, "centre_eV": -1.74, "lower_mark_eV": -5.2, "upper_mark_eV": -0.2}, "Ag 4d": {"electrons_per_atom": 9.7, "centre_eV": -5.37, "lower_mark_eV": -5.8, "upper_mark_eV": -4.7}, "Al 3p": {"electrons_per_atom": 2.9, "centre_eV": -2.16, "lower_mark_eV": -5.0, "upper_mark_eV": -0.7}}, "states_at_the_fermi_level_per_eV_per_atom": 0.71, "mean_states_per_eV_per_atom_in_ranges_from_the_fermi_level": {"−1.5 to 0 eV": 0.63, "−0.3 to 0 eV": 0.71, "0 to 0.3 eV": 0.8, "0 to 1.5 eV": 1.05}, "shares_at_the_fermi_level_percent": {"Sc 3d": 69, "Al 3p": 6, "Ag 4d": 4, "the rest": 21}, "states_at_the_fermi_level_per_eV_per_atom_of_its_element": {"Sc 3d": 0.97, "Ag 4d": 0.077, "Al 3p": 0.36}}, "structure": {"cell": {"a": 4.824, "c": 23.666}, "sites": [["Sc", "6c", 0, 0, 0.1238], ["Sc", "6c", 0, 0, 0.3743], ["Ag", "3a", 0, 0, 0], ["Ag", "6c", 0, 0, 0.2461], ["Al", "3b", 0, 0, 0.5]], "relaxed_in": "r²SCAN", "starting_structure": "a guess, made by putting other elements into a known structure and scaling its cell"}, "ground_state": {"method": "r²SCAN", "program": "our DFT code", "energy_above_hull_meV_per_atom": 3, "magnetic_order": "none"}, "notes_on_the_results": {"notes": ["Within 1.5 eV of the Fermi level the density of states, per eV and atom and averaged over about 0.1 eV, is highest (1.48) at +0.45 eV. It stays above half of that from +0.12 to +0.68 eV. Within 1.5 eV of the Fermi level it is lowest (0.45) at −0.60 eV."]}, "run_times": {"this_property": ["Our DFT code, r²SCAN single point with density of states (8 atoms, 9×9×9 k-mesh, 16×16×16 k-mesh for the density of states): 14 s on 16 vCPUs (AMD EPYC)."]}}